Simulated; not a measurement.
{"formula": "Pd3V4Te16", "space_group": "C2/m", "property": "Bader charges", "method": {"name": "r²SCAN+rVV10, with Bader's analysis of the density", "program": "our DFT code", "known_error": "In our tests on over 100 crystals, our DFT code's and VASP's mean charges of an element differed by 0.01 e in the median, and by about 0.3 e at most, in perchlorates, where our DFT code's match a calculation with all the electrons."}, "notes": ["Sites are numbered by element in the order of the structure's list, and are given only where an element's atoms differ by 0.05 e or more.", "A Bader charge is not an oxidation state: in a salt it's usually smaller, and in an alloy it also counts how the atoms share the space.", "Our own script averages the atoms' charges, and gives any maximum of the density on a bond between two like atoms of a non-metal or metalloid to those atoms.", "Electrons between the atoms, as in an electride, count as an atom's unless the density has a maximum there.", "The values leave out spin–orbit coupling.", "The remaining notes are on the crystal's structure and ground state.", "r²SCAN+rVV10 can give a metal moments that are too large, or that the real one lacks, and can choose the wrong order."], "structure": {"cell": {"a": 20.961, "b": 3.793, "c": 17.522, "beta": 120.49}, "sites": [["Pd", "2a", 0, 0, 0], ["Pd", "4i", 0.1694, 0, 0.7003], ["V", "4i", 0.2919, 0, 0.4182], ["V", "4i", 0.4173, 0, 0.1504], ["Te", "4i", 0.0209, 0, 0.2645], ["Te", "4i", 0.1035, 0, 0.5218], ["Te", "4i", 0.1224, 0, 0.9856], ["Te", "4i", 0.1884, 0, 0.8665], ["Te", "4i", 0.2236, 0, 0.2477], ["Te", "4i", 0.305, 0, 0.5865], ["Te", "4i", 0.4302, 0, 0.3174], ["Te", "4i", 0.4603, 0, 0.8757]], "relaxed_in": "r²SCAN+rVV10", "starting_structure": "a guess, made by putting other elements into another crystal's structure, and relaxing or resizing it with learned potentials"}, "values": {"mean_charges_e": {"Pd": -0.22, "V": 1.14, "Te": -0.24}, "charges_of_unlike_sites_e": {"Te1": -0.34, "Te2": -0.4, "Te3": -0.28, "Te4": -0.25, "Te5": -0.22, "Te6": -0.44, "Te7": 0.03, "Te8": -0.05}, "mean_basin_volumes_Å3": {"Pd": 17.8, "V": 11.2, "Te": 31.4}}, "ground_state": {"method": "r²SCAN+rVV10", "program": "our DFT code", "energy_above_hull_meV_per_atom": 86, "magnetic_order": "ferrimagnetic", "kind_of_order_is_decided_in_this_method": false}, "run_times": {"this_property": ["Our DFT code, r²SCAN+rVV10 single point with Bader charges (23 atoms, 240 k-points, spin-polarised): 9.0 min on 16 vCPUs (Intel Xeon)."]}}